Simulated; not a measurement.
{"material": "R-3 ZnSnF₆(01-12) on F-43m BN(110)", "family": "junctions of semiconductors and insulators", "design": {"substrate": "BN F-43m", "film": "ZnSnF6", "fit": 1}, "method": "One abrupt interface between two stoichiometric slabs in vacuum, at 0 K, with the film strained to the substrate. Indices are on the axes of each space group's standard setting. Each crystal was relaxed beforehand in r²SCAN+rVV10 in VASP. The learned potential PET-MAD ranked its faces and endings, and with D3 chose the arrangement, and but for magnetic metals and some other magnets set the film's thinning and inner displacements and each slab's far face, which DFT holds as they are. r²SCAN+rVV10 in our DFT code (PAW, 480 eV, dipole correction) relaxed up to 6 Å on each side of the interface, and the same atoms of each slab alone, for up to three pairs of endings. The values are those of the pair with the highest work of separation less the cost of its two cuts, which is the potential's less what the bare slabs gain in DFT. Band edges are those of the unstrained bulk crystals in HSE06, plus any spin–orbit shift from r²SCAN in VASP, lined up by the atoms' potentials in each slab's middle, and followed to the interface along any field there.", "check_against_measurements": {"summary": "The valence offsets were compared with published measurements on 103 pairs, whatever face was measured, and the conduction offsets on 40, many of them derived from measured gaps. They were 0.91 and 0.93 eV off (root mean square). Half of the valence offsets were within 0.38 eV, but 19 missed by over 1 eV, and the worst by 3.9 eV. Sorted afterwards, those with a face that is said to be made neutral by a partly filled plane, or with a warning of a field, did no better than predicting no change, and those with a gap of over 6 eV were about 1.2 eV off. The work and the dipole are unchecked. About a fifth of the library was added after this comparison: most of its magnets, ordered alloys and semimetals, every crystal of over 24 atoms, and those with Pr, Nd or a noble gas.", "properties": {"valence offset": {"bar": "missed, with a mean error in a change of 0.92 eV, against a bar of 0.35 and 1.76 for predicting no change", "least_change_taken_as_resolved": "0.95 eV"}, "conduction offset": {"bar": "missed, with a mean error in a change of 0.70 eV, against a bar of 0.35 and 1.42 for predicting no change", "least_change_taken_as_resolved": "0.95 eV"}}}, "known_limit": "Our DFT code often warns that a k-mesh, which is shifted off Γ, lacks the crystal's symmetry. For 107 bulk crystals with that warning, the HSE06 gaps were within 0.1 eV of VASP's. Its effect on the slabs is untested.", "warnings": ["Nothing tests how far the two crystals would react in time, or whether this interface could be grown. Other faces, endings or oxygen contents can give very different values."], "caution": "Some of these results are doubtful; see the notes after them.", "substrate": {"formula": "BN", "space_group": "F-43m", "lattice_lengths_A": [3.611, 3.611, 3.611], "face": "(110)", "cells_in_the_ending": 1, "outer_planes_before_relaxing": "BN, BN at 1.3 Å, BN at 2.6 Å", "on_the_relaxed_bare_face": "each element's outermost atom lies at a depth of 0.0 Å for N and 0.2 Å for B", "hse06_gap_eV": 5.79, "r2scan_rvv10_gap_without_spin_orbit_coupling_eV": 4.96, "spin_orbit_coupling_included": false, "bare_ionisation_energy_eV": 7.94, "bare_electron_affinity_eV": 2.15}, "film": {"formula": "ZnSnF6", "space_group": "R-3", "lattice_lengths_A": [5.0, 5.0, 13.991], "face": "(01-12)", "cells_in_the_ending": 1, "outer_planes_before_relaxing": "F, F₂ at 1.3 Å, ZnSn at 1.8 Å, F₂ at 2.4 Å (the cut goes through a plane of F₂, and leaves it partly filled, with F)", "on_the_relaxed_bare_face": "each element's outermost atom lies at a depth of 0.0 Å for F, 1.7 Å for Sn and 2.0 Å for Zn", "note": "The lattice lengths are the unstrained crystal's, and the bare levels the strained film's.", "hse06_gap_eV": 6.33, "r2scan_rvv10_gap_without_spin_orbit_coupling_eV": 4.55, "spin_orbit_coupling_included": true, "bare_ionisation_energy_eV": 11.94, "bare_electron_affinity_eV": 5.62}, "fit": "2 cells of ZnSnF₆(01-12) on 6 of BN(110), with [2-1-10] along [1-10], in 55.3 Å² and 212 atoms; the film is strained by +2.1% and −1.3% in the plane and +0.2% along its normal", "values": {"valence_offset_eV": -3.14, "conduction_offset_eV": -2.6, "work_of_separation_J_per_m2": 0.79, "shortest_distance_across_A": 1.45, "interface_dipole_eV": 0.87, "alignment": "staggered (type II), with the lower conduction edge in ZnSnF₆ and the higher valence edge in BN"}, "standard_errors": {}, "definitions": {"valence_offset_eV": "The film's valence edge less the substrate's.", "conduction_offset_eV": "The film's conduction edge less the substrate's.", "work_of_separation_J_per_m2": "The energy to part the interface into two relaxed slabs, with the film still strained.", "shortest_distance_across_A": "The shortest distance between an atom of the substrate and one of the film.", "interface_dipole_eV": "How far joining raises the film's levels against the substrate's, from where a common vacuum level puts them."}, "search": ["the learned potential PET-MAD, with D3's dispersion, relaxed 32 placings, and has a work of separation of 0.90 J/m² for this one", "BN ends, before relaxing and in one cell of its face, in BN, BN at 1.3 Å, BN at 2.6 Å", "ZnSnF₆ ends, before relaxing and in one cell of its face, in F, F₂ at 1.3 Å, ZnSn at 1.8 Å, F₂ at 2.4 Å (the cut goes through a plane of F₂, and leaves it partly filled, with F)"], "other_endings": [], "bonding": "shortest distance across 1.45 Å (F–B, the film's atom first); contacts within 1.17 times their covalent radii and 0.7 Å of both atoms' shortest: F–B 5.4 per nm² at 1.45–1.58 Å, Zn–N 1.8 per nm² at 2.16 Å, Sn–N 1.8 per nm² at 2.23 Å", "structure": {"cell_A": [[5.106, 0.0, 0.0], [0.0, 10.832, 0.0], [0.0, 0.0, 46.08]], "symbols": "B N B N B N B N B N B N B N B N B N B N B N B N B N B N B N B N B N B N B N B N B N B N B N B N B N B N B N B N B N B N B N B N B N B N B N B N B N B N B N B N B N B N B N B N B N B N B N B N B N B N B N B N B N B N B N B N B N B N B N B N B N B N B N B N B N B N F F F Zn Sn F F F F F F Zn Sn F F F F F F Zn Sn F F F F F F Zn Sn F F F F F F Zn Sn F F F F F F Zn Sn F F F F F F Zn Sn F F F F F F Zn Sn F F F F F F Zn Sn F F F F F F Zn Sn F F F", "substrate_atoms": 132, "positions_from_the_learned_potential_A": [[5.11, 3.42, 7.3], [1.28, 2.76, 7.08], [1.28, 1.8, 8.3], [5.11, 0.92, 8.32], [0.0, 10.83, 9.64], [1.28, 2.71, 9.63], [1.28, 1.81, 10.9], [0.0, 0.9, 10.9], [0.0, 3.61, 12.17], [1.28, 2.71, 12.17], [1.28, 1.81, 13.45], [0.0, 0.9, 13.45], [0.0, 0.0, 14.73], [1.28, 2.71, 14.73], [1.28, 1.81, 16.0], [0.0, 0.9, 16.0], [5.1, 10.83, 17.28], [1.27, 2.7, 17.26], [1.27, 1.81, 18.58], [5.1, 0.91, 18.58], [5.09, 10.72, 19.79], [1.27, 2.76, 19.76], [5.11, 7.03, 7.3], [1.28, 6.38, 7.08], [1.28, 5.41, 8.3], [5.11, 4.53, 8.32], [0.0, 3.61, 9.64], [1.28, 6.32, 9.63], [1.28, 5.42, 10.9], [0.0, 4.51, 10.9], [0.0, 7.22, 12.17], [1.28, 6.32, 12.17], [1.28, 5.42, 13.45], [0.0, 4.51, 13.45], [0.0, 3.61, 14.73], [1.28, 6.32, 14.73], [1.28, 5.42, 16.0], [0.0, 4.51, 16.0], [5.11, 3.6, 17.25], [1.27, 6.31, 17.25], [1.28, 5.42, 18.57], [5.09, 4.51, 18.56], [0.02, 3.42, 19.58], [1.26, 6.35, 19.75], [5.11, 10.64, 7.3], [1.28, 9.99, 7.08], [1.28, 9.02, 8.3], [5.11, 8.14, 8.32], [0.0, 7.22, 9.64], [1.28, 9.93, 9.63], [1.28, 9.03, 10.9], [0.0, 8.12, 10.9], [0.0, 10.83, 12.17], [1.28, 9.93, 12.17], [1.28, 9.03, 13.45], [0.0, 8.12, 13.45], [0.0, 7.22, 14.73], [1.28, 9.93, 14.73], [1.28, 9.03, 16.0], [0.0, 8.12, 16.0], [5.11, 7.22, 17.25], [1.28, 9.94, 17.28], [1.28, 9.01, 18.59], [5.11, 8.15, 18.55], [0.01, 7.02, 19.56], [1.29, 9.95, 19.85], [2.55, 3.42, 7.3], [3.83, 2.76, 7.08], [3.83, 1.8, 8.3], [2.55, 0.92, 8.32], [2.55, 10.83, 9.64], [3.83, 2.71, 9.63], [3.83, 1.81, 10.9], [2.55, 0.9, 10.9], [2.55, 3.61, 12.17], [3.83, 2.71, 12.17], [3.83, 1.81, 13.45], [2.55, 0.9, 13.45], [2.55, 0.0, 14.73], [3.83, 2.71, 14.73], [3.83, 1.81, 16.0], [2.55, 0.9, 16.0], [2.56, 10.82, 17.25], [3.83, 2.7, 17.3], [3.83, 1.78, 18.59], [2.55, 0.92, 18.58], [2.56, 10.63, 19.59], [3.83, 2.75, 19.9], [2.55, 7.03, 7.3], [3.83, 6.38, 7.08], [3.83, 5.41, 8.3], [2.55, 4.53, 8.32], [2.55, 3.61, 9.64], [3.83, 6.32, 9.63], [3.83, 5.42, 10.9], [2.55, 4.51, 10.9], [2.55, 7.22, 12.17], [3.83, 6.32, 12.17], [3.83, 5.42, 13.45], [2.55, 4.51, 13.45], [2.55, 3.61, 14.73], [3.83, 6.32, 14.73], [3.83, 5.42, 16.0], [2.55, 4.51, 16.0], [2.55, 3.61, 17.27], [3.83, 6.32, 17.26], [3.82, 5.41, 18.58], [2.56, 4.52, 18.54], [2.5, 3.6, 19.79], [3.84, 6.36, 19.74], [2.55, 10.64, 7.3], [3.83, 9.99, 7.08], [3.83, 9.02, 8.3], [2.55, 8.14, 8.32], [2.55, 7.22, 9.64], [3.83, 9.93, 9.63], [3.83, 9.03, 10.9], [2.55, 8.12, 10.9], [2.55, 10.83, 12.17], [3.83, 9.93, 12.17], [3.83, 9.03, 13.45], [2.55, 8.12, 13.45], [2.55, 7.22, 14.73], [3.83, 9.93, 14.73], [3.83, 9.03, 16.0], [2.55, 8.12, 16.0], [2.55, 7.22, 17.26], [3.83, 9.93, 17.26], [3.82, 9.02, 18.58], [2.55, 8.13, 18.54], [2.55, 7.12, 19.73], [3.82, 9.96, 19.77], [4.59, 10.7, 39.0], [2.86, 1.7, 37.72], [2.23, 4.41, 37.67], [1.35, 2.78, 37.04], [3.87, 0.04, 37.25], [0.35, 1.14, 36.69], [4.8, 3.78, 36.66], [3.24, 0.24, 35.37], [2.13, 2.96, 35.23], [0.45, 10.27, 33.98], [4.85, 2.16, 33.97], [3.9, 0.48, 33.43], [1.35, 3.18, 33.43], [2.97, 4.2, 32.9], [2.26, 1.52, 32.89], [0.62, 3.41, 31.61], [4.64, 0.71, 31.57], [3.0, 2.6, 30.28], [2.28, 10.75, 30.27], [1.35, 3.64, 29.74], [3.9, 0.93, 29.74], [0.41, 1.95, 29.21], [4.81, 10.1, 29.2], [3.17, 1.16, 27.92], [2.08, 3.87, 27.88], [0.45, 0.35, 26.59], [4.84, 3.09, 26.58], [3.9, 1.39, 26.03], [1.36, 4.1, 26.1], [2.97, 10.53, 25.53], [2.24, 2.42, 25.52], [0.52, 4.35, 24.35], [4.3, 1.26, 23.81], [2.95, 3.43, 23.12], [2.42, 0.74, 21.86], [1.36, 4.64, 22.62], [3.88, 2.06, 22.05], [0.52, 2.92, 22.25], [5.08, 0.57, 21.18], [2.5, 4.41, 20.97], [4.59, 5.28, 39.0], [2.86, 7.12, 37.72], [2.23, 9.82, 37.67], [1.35, 8.19, 37.04], [3.87, 5.46, 37.25], [0.35, 6.56, 36.69], [4.8, 9.19, 36.66], [3.24, 5.66, 35.37], [2.13, 8.38, 35.23], [0.45, 4.85, 33.98], [4.85, 7.58, 33.97], [3.9, 5.89, 33.43], [1.35, 8.6, 33.43], [2.97, 9.61, 32.9], [2.26, 6.93, 32.89], [0.62, 8.82, 31.61], [4.64, 6.12, 31.57], [3.0, 8.02, 30.28], [2.28, 5.34, 30.27], [1.35, 9.06, 29.74], [3.9, 6.35, 29.74], [0.41, 7.36, 29.21], [4.81, 4.68, 29.2], [3.17, 6.57, 27.92], [2.08, 9.29, 27.88], [0.45, 5.77, 26.59], [4.84, 8.5, 26.58], [3.89, 6.8, 26.13], [1.35, 9.51, 26.04], [2.94, 5.13, 25.48], [2.26, 7.84, 25.49], [0.83, 9.76, 24.08], [4.71, 7.13, 24.31], [3.12, 9.04, 23.04], [2.17, 6.36, 23.07], [1.5, 9.74, 22.09], [3.84, 7.25, 22.57], [0.22, 8.21, 21.73], [4.69, 5.51, 22.21], [2.62, 7.89, 21.02]], "relaxed_positions_A": [[5.11, 3.42, 7.3], [1.28, 2.76, 7.08], [1.28, 1.8, 8.3], [5.11, 0.92, 8.32], [0.0, 10.83, 9.64], [1.28, 2.71, 9.63], [1.28, 1.81, 10.9], [0.0, 0.9, 10.9], [0.0, 3.61, 12.17], [1.28, 2.71, 12.17], [1.28, 1.81, 13.45], [0.0, 0.9, 13.45], [0.0, 0.0, 14.73], [1.28, 2.71, 14.73], [1.28, 1.81, 16.0], [0.0, 0.9, 16.0], [5.1, 10.83, 17.28], [1.28, 2.7, 17.27], [1.27, 1.81, 18.59], [5.11, 0.91, 18.6], [5.09, 10.72, 19.79], [1.27, 2.75, 19.79], [5.11, 7.03, 7.3], [1.28, 6.38, 7.08], [1.28, 5.41, 8.3], [5.11, 4.53, 8.32], [0.0, 3.61, 9.64], [1.28, 6.32, 9.63], [1.28, 5.42, 10.9], [0.0, 4.51, 10.9], [0.0, 7.22, 12.17], [1.28, 6.32, 12.17], [1.28, 5.42, 13.45], [0.0, 4.51, 13.45], [0.0, 3.61, 14.73], [1.28, 6.32, 14.73], [1.28, 5.42, 16.0], [0.0, 4.51, 16.0], [5.11, 3.6, 17.26], [1.27, 6.31, 17.26], [1.28, 5.41, 18.59], [5.09, 4.51, 18.57], [0.03, 3.43, 19.6], [1.26, 6.35, 19.77], [5.11, 10.64, 7.3], [1.28, 9.99, 7.08], [1.28, 9.02, 8.3], [5.11, 8.14, 8.32], [0.0, 7.22, 9.64], [1.28, 9.93, 9.63], [1.28, 9.03, 10.9], [0.0, 8.12, 10.9], [0.0, 10.83, 12.17], [1.28, 9.93, 12.17], [1.28, 9.03, 13.45], [0.0, 8.12, 13.45], [0.0, 7.22, 14.73], [1.28, 9.93, 14.73], [1.28, 9.03, 16.0], [0.0, 8.12, 16.0], [5.11, 7.21, 17.25], [1.27, 9.93, 17.29], [1.28, 9.01, 18.59], [5.11, 8.15, 18.57], [0.01, 7.03, 19.58], [1.3, 9.97, 19.86], [2.55, 3.42, 7.3], [3.83, 2.76, 7.08], [3.83, 1.8, 8.3], [2.55, 0.92, 8.32], [2.55, 10.83, 9.64], [3.83, 2.71, 9.63], [3.83, 1.81, 10.9], [2.55, 0.9, 10.9], [2.55, 3.61, 12.17], [3.83, 2.71, 12.17], [3.83, 1.81, 13.45], [2.55, 0.9, 13.45], [2.55, 0.0, 14.73], [3.83, 2.71, 14.73], [3.83, 1.81, 16.0], [2.55, 0.9, 16.0], [2.55, 10.82, 17.25], [3.83, 2.7, 17.3], [3.83, 1.78, 18.59], [2.55, 0.93, 18.59], [2.57, 10.64, 19.59], [3.83, 2.76, 19.92], [2.55, 7.03, 7.3], [3.83, 6.38, 7.08], [3.83, 5.41, 8.3], [2.55, 4.53, 8.32], [2.55, 3.61, 9.64], [3.83, 6.32, 9.63], [3.83, 5.42, 10.9], [2.55, 4.51, 10.9], [2.55, 7.22, 12.17], [3.83, 6.32, 12.17], [3.83, 5.42, 13.45], [2.55, 4.51, 13.45], [2.55, 3.61, 14.73], [3.83, 6.32, 14.73], [3.83, 5.42, 16.0], [2.55, 4.51, 16.0], [2.55, 3.62, 17.28], [3.83, 6.31, 17.27], [3.82, 5.41, 18.6], [2.56, 4.52, 18.56], [2.5, 3.6, 19.8], [3.84, 6.38, 19.8], [2.55, 10.64, 7.3], [3.83, 9.99, 7.08], [3.83, 9.02, 8.3], [2.55, 8.14, 8.32], [2.55, 7.22, 9.64], [3.83, 9.93, 9.63], [3.83, 9.03, 10.9], [2.55, 8.12, 10.9], [2.55, 10.83, 12.17], [3.83, 9.93, 12.17], [3.83, 9.03, 13.45], [2.55, 8.12, 13.45], [2.55, 7.22, 14.73], [3.83, 9.93, 14.73], [3.83, 9.03, 16.0], [2.55, 8.12, 16.0], [2.55, 7.22, 17.27], [3.82, 9.93, 17.26], [3.82, 9.02, 18.58], [2.54, 8.13, 18.54], [2.54, 7.12, 19.72], [3.81, 9.96, 19.79], [4.57, 10.64, 38.96], [2.84, 1.65, 37.68], [2.21, 4.35, 37.63], [1.34, 2.73, 37.0], [3.86, -0.01, 37.2], [0.33, 1.09, 36.65], [4.79, 3.73, 36.62], [3.23, 0.19, 35.32], [2.11, 2.91, 35.18], [0.43, 10.22, 33.93], [4.83, 2.11, 33.93], [3.89, 0.42, 33.39], [1.34, 3.13, 33.39], [2.95, 4.15, 32.86], [2.24, 1.46, 32.84], [0.6, 3.36, 31.56], [4.62, 0.65, 31.52], [2.98, 2.55, 30.24], [2.27, 10.7, 30.23], [1.34, 3.59, 29.7], [3.89, 0.88, 29.7], [0.4, 1.9, 29.16], [4.79, 10.04, 29.15], [3.16, 1.11, 27.87], [2.07, 3.82, 27.83], [0.43, 0.3, 26.55], [4.82, 3.03, 26.54], [3.9, 1.34, 25.92], [1.34, 4.04, 26.06], [2.97, 10.45, 25.54], [2.2, 2.35, 25.51], [0.5, 4.32, 24.34], [4.29, 1.25, 23.83], [2.96, 3.38, 23.13], [2.44, 0.69, 21.91], [1.37, 4.59, 22.6], [3.89, 2.04, 22.03], [0.54, 2.85, 22.3], [5.1, 0.57, 21.21], [2.52, 4.41, 21.0], [4.57, 5.23, 38.96], [2.84, 7.07, 37.68], [2.21, 9.77, 37.63], [1.34, 8.14, 37.0], [3.86, 5.41, 37.2], [0.33, 6.51, 36.65], [4.79, 9.14, 36.62], [3.23, 5.6, 35.32], [2.11, 8.32, 35.18], [0.43, 4.8, 33.93], [4.83, 7.53, 33.93], [3.89, 5.84, 33.39], [1.34, 8.55, 33.39], [2.95, 9.56, 32.86], [2.24, 6.88, 32.84], [0.6, 8.77, 31.56], [4.62, 6.07, 31.52], [2.98, 7.97, 30.24], [2.27, 5.28, 30.23], [1.34, 9.0, 29.7], [3.89, 6.3, 29.7], [0.4, 7.31, 29.16], [4.79, 4.63, 29.15], [3.16, 6.52, 27.87], [2.07, 9.24, 27.83], [0.43, 5.72, 26.55], [4.82, 8.45, 26.54], [3.88, 6.75, 26.06], [1.33, 9.46, 25.98], [2.94, 5.06, 25.48], [2.22, 7.77, 25.51], [0.82, 9.73, 24.06], [4.67, 7.06, 24.24], [3.1, 8.94, 23.07], [2.18, 6.3, 23.08], [1.56, 9.67, 21.98], [3.83, 7.16, 22.48], [0.21, 8.18, 21.72], [4.7, 5.42, 22.19], [2.57, 7.91, 21.02]], "largest_force_eV_per_A": 0.128}, "notes_on_the_results": {"warnings": ["ZnSnF₆'s bare levels, and so the dipole, are those of its partly filled plane, and may be far from a real surface's. So may the line-up, where the crystals hardly bond.", "The joined cell has rearranged, moving an atom of F in ZnSnF₆ by 2.5 Å, and another search could end elsewhere.", "The crystals have begun to react or mix, and the values include that. These atoms have lost at least half of their shortest bonds to their own crystal, and are bonded to the other: 1 F of ZnSnF₆ (from Sn to B)."]}, "run_times": ["structure search with the learned potential PET-MAD and D3 (212 atoms): 707 s on 16 vCPUs (AMD EPYC).", "r²SCAN+rVV10 potentials and edges of a bulk crystal in our DFT code, 2 runs (2 to 8 atoms): 4 to 5 s each on 16 vCPUs (AMD EPYC).", "HSE06 band edges of a bulk crystal in our DFT code, 2 runs (2 to 8 atoms): 6 to 13 s each on 16 vCPUs (AMD EPYC).", "r²SCAN+rVV10 relaxation of a slab in our DFT code, 3 runs (80 to 212 atoms): 70 to 1,448 s each on 16 vCPUs (AMD EPYC).", "r²SCAN+rVV10 single point of a slab in our DFT code, 3 runs (80 to 212 atoms): 29 to 88 s each on 16 vCPUs (AMD EPYC)."]}